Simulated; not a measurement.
{"series": "Pairs of an interstitial H with a defect on a site of O in α-Al2O3, at the charge -2", "what_changes": "the partner", "about": "These values are gathered from the members' own records, and the series may have further members that aren't given here. A pair of members is compared in the methods that have both. The methods disagree on it if two put it in opposite orders, each by more than any stated margin, and it's otherwise too close to tell if one is within that margin. Signs are counted likewise. A percentage is null where the mean size is within the margin. Agreement between methods doesn't show that they're right.", "quantities": [{"quantity": "the relaxation volume with the Fermi level tied to the valence band's edge, in Å³", "methods_and_checks": ["Plane-wave PAW DFT, from supercells' stresses, with each method on its own lattice. Against measurements, and as a share of their mean size, HSE06 missed the volumes of 12 dopants in Si, Ge, GaAs and diamond by 20% on average, the pressure shifts of 16 levels in Si, Ge, GaAs and InP by 19%, and the traceless dipoles of 6 defects in Si and diamond by 26%, with every clear sign right. Most of those levels' shifts are largely the band's own. No other host was checked, and so no oxide or nitride."], "members": [{"member": "F on a site of O", "HSE06": 14.7, "DD-r²SCAN": 14.2, "r²SCAN": 14.7}, {"member": "N on a site of O", "note": "In the search this pair lay above its separated parts at every Fermi level, so it isn't bound, and would last only while they can't move.", "HSE06": 9.3, "DD-r²SCAN": 9.1, "r²SCAN": 9.3, "HSEsol": 8.8}], "agreement": {"margin": 0.7, "all methods": {"on_each_member's_sign": {"agree": 2, "disagree": 0}, "on_each_pair's_order": {"agree": 1, "disagree": 0}}, "DD-r²SCAN against HSE06": {"on_each_member's_sign": {"agree": 2, "disagree": 0}, "on_each_pair's_order": {"agree": 1, "disagree": 0}, "mean_difference": -0.35, "mean_absolute_difference_as_percent_of_the_mean_size": 2.9, "mean_absolute_difference_in_changes_between_members_as_percent_of_their_mean_size": 5.6}, "r²SCAN against HSE06": {"on_each_member's_sign": {"agree": 2, "disagree": 0}, "on_each_pair's_order": {"agree": 1, "disagree": 0}, "mean_difference": 0.0, "mean_absolute_difference_as_percent_of_the_mean_size": 0.0, "mean_absolute_difference_in_changes_between_members_as_percent_of_their_mean_size": 0.0}}}]}